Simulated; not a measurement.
{"series": "Pairs of F on a site of O with a defect on a site of O in polar Hf0.5Zr0.5O2 with its cations ordered, at the charge +1", "what_changes": "the partner", "about": "These values are gathered from the members' own records, and the series may have further members that aren't given here. A pair of members is compared in the methods that have both. The methods disagree on it if two put it in opposite orders, each by more than any stated margin, and it's otherwise too close to tell if one is within that margin. Signs are counted likewise. A percentage is null where the mean size is within the margin. Agreement between methods doesn't show that they're right.", "quantities": [{"quantity": "the relaxation volume with the Fermi level tied to the conduction band's edge, in Å³", "methods_and_checks": ["Plane-wave PAW DFT, from supercells' stresses, with each method on its own lattice. Against measurements, and as a share of their mean size, HSE06 missed the volumes of 12 dopants in Si, Ge, GaAs and diamond by 20% on average, the pressure shifts of 16 levels in Si, Ge, GaAs and InP by 19%, and the traceless dipoles of 6 defects in Si and diamond by 26%, with every clear sign right. Most of those levels' shifts are largely the band's own. No other host was checked, and so no oxide or nitride."], "members": [{"member": "C on a site of O", "HSE06": 9.1, "DD-r²SCAN": 9.2, "r²SCAN": 9.3}, {"member": "a vacancy of O", "HSE06": 0.6, "DD-r²SCAN": 0.7, "r²SCAN": 0.6}], "agreement": {"margin": 0.7, "all methods": {"on_each_member's_sign": {"agree": 1, "disagree": 0, "too_close_to_tell": 1}, "on_each_pair's_order": {"agree": 1, "disagree": 0}}, "DD-r²SCAN against HSE06": {"on_each_member's_sign": {"agree": 1, "disagree": 0, "too_close_to_tell": 1}, "on_each_pair's_order": {"agree": 1, "disagree": 0}, "mean_difference": 0.1, "mean_absolute_difference_as_percent_of_the_mean_size": 2.1, "mean_absolute_difference_in_changes_between_members_as_percent_of_their_mean_size": 0.0}, "r²SCAN against HSE06": {"on_each_member's_sign": {"agree": 1, "disagree": 0, "too_close_to_tell": 1}, "on_each_pair's_order": {"agree": 1, "disagree": 0}, "mean_difference": 0.1, "mean_absolute_difference_as_percent_of_the_mean_size": 2.1, "mean_absolute_difference_in_changes_between_members_as_percent_of_their_mean_size": 2.4}}}]}